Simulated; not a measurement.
{"series": "Adsorption of SiMe3(OMe) on α-Al₂O₃(0001)", "what_changes": "how the surface is ended", "about": "These values are gathered from the members' own records, and the series may have further members that aren't given here. A pair of members is compared in the methods that have both. The methods disagree on it if two put it in opposite orders, each by more than any stated margin, and it's otherwise too close to tell if one is within that margin. Signs are counted likewise. A percentage is null where the mean size is within the margin. Agreement between methods doesn't show that they're right.", "quantities": [{"quantity": "adsorption energy, in eV", "methods_and_checks": ["Plane-wave PAW DFT, with one adsorbate in a periodic slab's cell. A learned potential proposed the poses, r²SCAN+rVV10 relaxed the best, and the other functionals took its lowest structure, which they relaxed again on metals and left as it was elsewhere, so another form may be lower in them. Each value is for the lowest structure found in which the adsorbate stays whole, counted from the clean slab and the free adsorbate, and is negative for binding. A member that reacted in every start, or in effect in its lowest structure, is missing. Reactions weren't searched for and no barrier was calculated, so a member with no remark on a lower product may be only metastable too. Members can also differ in their cell, as each one's coverage shows, and unlike surfaces in their slab's thickness and in how fully they're ended."], "members": [{"member": "bare α-Al₂O₃(0001)", "note": "0.7 per nm²; O bonded to the surface's Al at 1.88 Å; the search also met a lower product of a reaction, at -2.09 eV in r²SCAN+rVV10; its class is unchecked against measurements", "r²SCAN+rVV10": -2.0, "rev-vdW-DF2": -1.8, "RPBE-D3": -1.84, "HSE06-D3": -2.15, "ωB97M-V": -2.05}, {"member": "fluorinated α-Al₂O₃(0001), with 15.3 bridging F per nm²", "note": "0.7 per nm²; no bond to the surface; its class is unchecked against measurements", "r²SCAN+rVV10": -0.42, "rev-vdW-DF2": -0.36, "RPBE-D3": -0.42, "HSE06-D3": -0.5, "ωB97M-V": -0.45}, {"member": "hydroxylated α-Al₂O₃(0001), with 15.3 bridging OH per nm²", "note": "0.7 per nm²; hydrogen-bonded; its class is unchecked against measurements", "r²SCAN+rVV10": -0.74, "rev-vdW-DF2": -0.66, "RPBE-D3": -0.77, "HSE06-D3": -0.8, "ωB97M-V": -0.78}], "agreement": {"margin": 0.05, "all methods": {"on_each_member's_sign": {"agree": 3, "disagree": 0}, "on_each_pair's_order": {"agree": 3, "disagree": 0}}, "rev-vdW-DF2 against r²SCAN+rVV10": {"on_each_member's_sign": {"agree": 3, "disagree": 0}, "on_each_pair's_order": {"agree": 3, "disagree": 0}, "mean_difference": 0.113, "mean_absolute_difference_as_percent_of_the_mean_size": 10.8, "mean_absolute_difference_in_changes_between_members_as_percent_of_their_mean_size": 8.9}, "RPBE-D3 against r²SCAN+rVV10": {"on_each_member's_sign": {"agree": 3, "disagree": 0}, "on_each_pair's_order": {"agree": 3, "disagree": 0}, "mean_difference": 0.0433, "mean_absolute_difference_as_percent_of_the_mean_size": 6.0, "mean_absolute_difference_in_changes_between_members_as_percent_of_their_mean_size": 12.0}, "HSE06-D3 against r²SCAN+rVV10": {"on_each_member's_sign": {"agree": 3, "disagree": 0}, "on_each_pair's_order": {"agree": 3, "disagree": 0}, "mean_difference": -0.0967, "mean_absolute_difference_as_percent_of_the_mean_size": 9.2, "mean_absolute_difference_in_changes_between_members_as_percent_of_their_mean_size": 5.7}, "ωB97M-V against r²SCAN+rVV10": {"on_each_member's_sign": {"agree": 3, "disagree": 0}, "on_each_pair's_order": {"agree": 3, "disagree": 0}, "mean_difference": -0.04, "mean_absolute_difference_as_percent_of_the_mean_size": 3.8, "mean_absolute_difference_in_changes_between_members_as_percent_of_their_mean_size": 1.3}}}]}